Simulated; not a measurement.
{"formula": "Ag2Ta2(P2O7)3", "space_group": "P6_3/m", "property": "orbital make-up of the electronic states", "method": {"name": "r²SCAN, with Löwdin's projections of the states", "program": "our DFT code", "known_error": "In our tests on 61 crystals, our DFT code and VASP agreed within 0.05 eV on a centre and 1 point on a share nine times in ten, but another choice of orbitals often changes a share by 10 to 60% of itself, and typically moves a centre by 0.1 eV, or by 0.3 for an early metal's d and 0.7 for a metal's p."}, "notes": ["Our DFT code projects the states on free atoms' orbitals, made orthogonal by Löwdin's method, and our own script averages over energy, so counts and shares are approximate.", "A shell's centre is the mean energy of the middle 80% of its filled states, over all its element's atoms, and its marks are the means around their 10% and 90% points. Its count includes its share of the bonds, so a formally empty shell has one too.", "What a shell has below the lowest energy that is counted, as in the 2s bands of N, O and F, is left out, so its count can be short.", "Energies are from the valence-band top, and states are counted down to −12 eV. A shell may have gaps between its marks, so its centre is a mean and needn't be a level. Weight in a distant band can pull a mark far out, and the centre too.", "The shares of the highest filled and the lowest empty state are means over any states that are degenerate with them. Those within 0.3 eV can differ, since a flatter band nearby can outweigh that state.", "The rest of the states lies in shells that aren't named, such as most elements' outer s, or in no orbital, as between the atoms. Most metals' empty p shells aren't projected on, so their neighbours' counts and shares take in part of that weight.", "These states are calculated without spin–orbit coupling, which would split Ta 5d.", "The remaining notes are on the crystal's structure and ground state.", "r²SCAN puts Cu's and Ag's filled d levels too high, so such a compound's gap is typically 0.8 to 1.5 eV too narrow, and can close.", "With spin–orbit coupling a gap in r²SCAN is usually too narrow, so it needn't be nearer the real one than the gap without."], "caution": "The crystal's structure or ground state is in some doubt; see the notes after the results.", "structure": {"cell": {"a": 9.068, "c": 12.821}, "sites": [["Ag", "2a", 0, 0, 0.25], ["Ag", "2b", 0, 0, 0], ["Ta", "4f", "1/3", "2/3", 0.02], ["P", "12i", 0.0192, 0.365, 0.635], ["O", "6h", 0.4426, 0.398, 0.25], ["O", "12i", 0.059, 0.2266, 0.6276], ["O", "12i", 0.1376, 0.523, 0.5698], ["O", "12i", 0.1672, 0.688, 0.1075]], "relaxed_in": "r²SCAN", "starting_structure": "a guess, made by putting other elements into another crystal's structure, and relaxing or resizing it with learned potentials"}, "values": {"filled_shells": {"Ag 4d": {"electrons_per_atom": 9.9, "centre_eV": -0.59, "lower_mark_eV": -2.5, "upper_mark_eV": 0.0}, "Ta 5d": {"electrons_per_atom": 2.2, "centre_eV": -6.7, "lower_mark_eV": -9.8, "upper_mark_eV": -3.9}, "P 3p": {"electrons_per_atom": 1.0, "centre_eV": -6.96, "lower_mark_eV": -9.3, "upper_mark_eV": -3.5}, "O 2p": {"electrons_per_atom": 4.8, "centre_eV": -4.81, "lower_mark_eV": -8.4, "upper_mark_eV": -2.6}}, "shares_within_0.3_eV_of_the_valence_band_top_percent": {"Ag 4d": 80, "O 2p": 16, "P 3p": 1, "the rest": 3}, "shares_within_0.3_eV_of_the_conduction_band_bottom_percent": {"Ta 5d": 70, "O 2p": 17, "P 3p": 6, "the rest": 7}, "shares_of_the_highest_filled_state_percent": {"Ag 4d": 79, "O 2p": 17, "P 3p": 1, "the rest": 3}, "shares_of_the_lowest_empty_state_percent": {"Ta 5d": 71, "O 2p": 14, "P 3p": 8, "the rest": 7}}, "ground_state": {"method": "r²SCAN", "program": "our DFT code", "energy_above_hull_meV_per_atom": 0, "magnetic_order": "none"}, "notes_on_the_results": {"notes": ["The remaining notes are on the crystal's structure and ground state.", "The ground state's band edges weren't searched for again with spin–orbit coupling, so its gap with that may be too wide."]}, "run_times": {"this_property": ["Our DFT code, r²SCAN single point with density of states (62 atoms, 48 k-points, 245-point k-mesh for the density of states): 1.7 min on 16 vCPUs (AMD EPYC)."]}}